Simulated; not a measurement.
{"formula": "Fr2AsCl5", "space_group": "I4mm", "property": "effective masses", "method": {"name": "r²SCAN+rVV10 without spin–orbit coupling or phonons, as the bare bands' conductivity masses, averaged over each edge's carriers at 300 K", "program": "The DFT code and BoltzTraP2 26.3.1", "known_error": "In our tests against HSE06 with spin–orbit coupling, r²SCAN's mean masses were 8% off for the electrons of 12 semiconductors and 13% off for the holes of nine, which were mostly too light."}, "notes": ["A carrier's mass is the harmonic mean over directions.", "The distance to the next band is the least at one k-point, among the states within 0.1 eV of the edge.", "Values are capped at 50 mₑ. A heavier mass is only rough, and the interpolation's noise can make it far too light.", "Coordinates of k are in the reciprocal axes of the conventional cell.", "The remaining notes are on the crystal's structure and ground state.", "Nearly all the compounds of Fr from which the hull is built are copies of like elements' compounds, so a missing competing phase is likelier than usual.", "The gap of a halide in r²SCAN+rVV10 is typically 25 to 35% too narrow, by our tests."], "values": {"electron_mass_mₑ": 1.9, "electron_masses_by_direction_mₑ": {"in the ab plane": 1.9, "along c": 1.9}, "electron_density_of_states_mass_mₑ": 1.9, "effective_density_of_conduction_states_at_300_K_per_cm3": 6.5e+19, "conduction_bottom_at": "Γ", "distance_to_the_next_conduction_band_eV": 0.58, "hole_mass_mₑ": 2.9, "hole_masses_by_direction_mₑ": {"in the ab plane": 2.0, "along c": "over 50"}, "hole_density_of_states_mass_mₑ": 6.3, "effective_density_of_valence_states_at_300_K_per_cm3": 3.9e+20, "valence_top_at": "zone-boundary point k = (0.5, 0.5, 0.5)", "distance_to_the_next_valence_band_eV": 0.85}, "structure": {"cell": {"a": 7.686, "c": 9.461}, "sites": [["Fr", "4b", 0, 0.5, 0], ["As", "2a", 0, 0, 0.2427], ["Cl", "2a", 0, 0, 0.0088], ["Cl", "8c", 0.2301, 0.2301, 0.2499]], "relaxed_in": "r²SCAN+rVV10", "starting_structure": "a guess, made by putting other elements into another crystal's structure, with its cell estimated from like compounds, by learned potentials and a fit to DFT's volumes"}, "ground_state": {"method": "r²SCAN+rVV10", "program": "dft", "energy_above_hull_meV_per_atom": 40, "magnetic_order": "none"}, "notes_on_the_results": {"notes": ["Holes, whose edge lies at the zone-boundary point k = (0.5, 0.5, 0.5): 1.96 mₑ in the ab plane and 310 along c, with a harmonic mean of 2.93. Their density-of-states mass, with all bands and valleys, is 6.27 mₑ. At the edge's own wavevector, the next band lies 1.09 eV lower. Among the states within 0.1 eV of the edge, that vertical distance falls to about 0.85 eV."]}, "run_times": {"this_property": ["r²SCAN+rVV10 single point with band energies (8 atoms, 45 k-points, bands at 27 k-points): 36 s on 4 vCPUs (Intel Xeon).", "r²SCAN+rVV10 single point with band energies, 4 runs (8 atoms, 45 k-points): from 24 s (bands at 161 k-points) to 65 s (bands at 320 k-points) on 16 vCPUs (Intel Xeon), summing to 3.0 min.", "BoltzTraP2, band interpolation and Boltzmann transport (8 atoms, 2 bands, 359 irreducible k-points): 3 s on 4 vCPUs (Intel Xeon).", "Together these used 51 vCPU-minutes."]}}